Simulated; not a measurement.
{"formula": "SrTiGeO5", "space_group": "C2/c", "property": "elastic stiffness", "method": {"name": "r²SCAN, from the stresses under strains of about 1% with the atoms relaxed, at 0 K", "program": "dft", "known_error": "In our tests of r²SCAN on semiconductors and insulators without moments, the bulk modulus was typically 6% from the measured one (167 crystals), and the shear modulus 4%, mostly too high (57)."}, "notes": ["The constants are the independent ones, in Voigt's notation, with x along a and y in the plane of a and b.", "The first three moduli are a polycrystal's, as Hill's means of Reuss's and Voigt's bounds, and they give the sound speeds and the Debye temperature. The hydrostatic bulk modulus is a single crystal's, in the limit of zero pressure. The minimum conductivity is Cahill's estimate of what vibrations alone would carry in the same solid fully disordered, at high temperature, and isn't the crystal's.", "An elastically stable crystal can still have unstable vibrations.", "The remaining notes are on the crystal's structure and ground state.", "In a wide-gap oxide of Ti, V, Nb, Ta, Mo or W, the gap in r²SCAN is typically 0 to 15% below the measured edge of absorption, by our tests."], "caution": "Some of these results are doubtful; see the notes after them.", "structure": {"cell": {"a": 6.797, "b": 9.082, "c": 7.203, "beta": 113.32}, "sites": [["Sr", "4e", 0, 0.329, 0.25], ["Ti", "4a", 0, 0, 0], ["Ge", "4e", 0, 0.6863, 0.25], ["O", "4e", 0, 0.0583, 0.25], ["O", "8f", 0.0982, 0.2051, 0.6036], ["O", "8f", 0.1943, 0.433, 0.9165]], "relaxed_in": "r²SCAN", "starting_structure": "a guess, made by putting other elements into a known structure and scaling its cell"}, "values": {"bulk_modulus_GPa": 126, "shear_modulus_GPa": 49.3, "young_modulus_GPa": 131, "poisson_ratio": 0.33, "elastically_stable": true, "elastic_constants_GPa": {"C11": 200, "C12": 71.3, "C13": 67.6, "C22": 275, "C23": 86.1, "C33": 246, "C44": 24.3, "C55": 88.7, "C66": 57.3, "C15": 51.3, "C25": 7.5, "C35": -19.0, "C46": 26.4}, "density_g_per_cm3": 4.69, "hydrostatic_bulk_modulus_GPa": 122, "bulk_modulus_bounds_GPa": [122, 130], "shear_modulus_bounds_GPa": [31.3, 67.2], "universal_anisotropy_index": 5.8, "bulk_over_shear_modulus": 2.56, "young_moduli_along_x_y_z_GPa": [139, 233, 193], "linear_compressibilities_along_x_y_z_per_TPa": [4.13, 1.97, 2.07], "longitudinal_sound_speed_km_per_s": 6.4, "transverse_sound_speed_km_per_s": 3.24, "mean_sound_speed_km_per_s": 3.63, "debye_temperature_K": 463, "minimum_lattice_thermal_conductivity_W_per_m_K": 1.3}, "ground_state": {"method": "r²SCAN", "program": "dft", "energy_above_hull_meV_per_atom": 0, "magnetic_order": "none"}, "notes_on_the_results": {"notes": ["The crystal is so anisotropic that its polycrystal's shear modulus, and what follows from that, is only a rough guide."]}, "run_times": {"this_property": ["r²SCAN relaxation in a fixed cell for the elastic constants, 9 runs (16 atoms, 100 k-points): from 9 s (3 steps) to 20 s (5 steps) on 16 vCPUs (AMD EPYC), summing to 2.2 min."]}}